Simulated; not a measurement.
{"formula": "Pt2HfGe", "space_group": "Cmcm", "property": "plasma frequency and Fermi velocity", "method": {"name": "r²SCAN", "program": "The DFT code and BoltzTraP2 26.3.1", "known_error": "In our tests on 28 metals, its plasma frequencies missed the measured ones by 13% in the median and were mostly too high, most of all in the magnets Fe and FeSn, at 1.7 and 2.6 times the measured."}, "notes": ["BoltzTraP2 interpolated the bands from 283 irreducible k-points. The sums over the Fermi surface are at 300 K, without spin–orbit coupling. The plasma frequency is Drude's, unscreened. All electrons are taken to have one mean free path λ, which isn't calculated. Correlations that make electrons heavier are left out."], "structure": {"cell": {"a": 3.807, "b": 10.031, "c": 6.976}, "sites": [["Pt", "8f", 0, 0.1305, 0.0491], ["Hf", "4c", 0, 0.4509, 0.25], ["Ge", "4c", 0, 0.7331, 0.25]], "relaxed_in": "r²SCAN", "starting_structure": "a guess, made by putting other elements into a known structure and scaling its cell"}, "values": {"plasma_frequency_eV": 3.98, "rms_fermi_velocity_1e5_m_per_s": 4.94, "resistivity_times_mean_free_path_1e-16_ohm_m2": 16.0, "lowest_plasma_frequency_eV": 2.53, "highest_plasma_frequency_eV": 4.71, "resistivity_times_mean_free_path_along_best_axis_1e-16_ohm_m2": 12.2, "resistivity_times_mean_free_path_along_worst_axis_1e-16_ohm_m2": 34.4}, "ground_state": {"method": "r²SCAN", "program": "dft", "energy_above_hull_meV_per_atom": 100, "magnetic_order": "none"}, "notes_on_the_results": {"notes": ["The plasma frequency is 4.71 eV along a, 4.35 along c and 2.53 along b, with a root mean square of 3.98. On their own k-mesh, these sums have 0.41 states per eV and atom at the Fermi level.", "The resistivity times λ is 12.2 × 10⁻¹⁶ Ω m² along a, 13.2 along c and 34.4 along b, with a harmonic mean of 16.0."]}, "run_times": {"this_property": ["r²SCAN single point with band energies (8 atoms, 320 k-points, bands at 102 k-points): 21 s on 4 vCPUs (AMD EPYC).", "r²SCAN single point with band energies, 2 runs (8 atoms, 320 k-points): 10 s (bands at 320 k-points) and 13 s (bands at 283 k-points) on 16 vCPUs (AMD EPYC).", "BoltzTraP2, band interpolation and Boltzmann transport, 2 runs (8 atoms, 4 bands): 4 s (102 irreducible k-points) and 5 s (283 irreducible k-points) on 4 vCPUs (AMD EPYC).", "Together these used 8.1 vCPU-minutes."]}}